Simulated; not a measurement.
{"material": "Pnma Sb₂Se₃(100) on Pbam Bi₂Al₄O₉(010)", "family": "junctions of semiconductors and insulators", "design": {"substrate": "Bi2Al4O9", "film": "Sb2Se3", "fit": 1}, "method": "One abrupt interface between two stoichiometric slabs in vacuum, at 0 K, with the film strained to the substrate. Indices are on the axes of each space group's standard setting. Each crystal was relaxed beforehand in r²SCAN+rVV10 in VASP. The learned potential PET-MAD ranked its faces and endings, and with D3 chose the arrangement, and but for magnetic metals and some other magnets set the film's thinning and inner displacements and each slab's far face, which DFT holds as they are. r²SCAN+rVV10 in our DFT code (PAW, 480 eV, dipole correction) relaxed up to 6 Å on each side of the interface, and the same atoms of each slab alone, for up to three pairs of endings. The values are those of the pair with the highest work of separation less the cost of its two cuts, which is the potential's less what the bare slabs gain in DFT. Band edges are those of the unstrained bulk crystals in HSE06, plus any spin–orbit shift from r²SCAN in VASP, lined up by the atoms' potentials in each slab's middle, and followed to the interface along any field there.", "check_against_measurements": {"summary": "The valence offsets were compared with published measurements on 103 pairs, whatever face was measured, and the conduction offsets on 40, many of them derived from measured gaps. They were 0.91 and 0.93 eV off (root mean square). Half of the valence offsets were within 0.38 eV, but 19 missed by over 1 eV, and the worst by 3.9 eV. Sorted afterwards, those with a face that is said to be made neutral by a partly filled plane, or with a warning of a field, did no better than predicting no change, and those with a gap of over 6 eV were about 1.2 eV off. The work and the dipole are unchecked. About a fifth of the library was added after this comparison: most of its magnets, ordered alloys and semimetals, every crystal of over 24 atoms, and those with Pr, Nd or a noble gas.", "properties": {"valence offset": {"bar": "missed, with a mean error in a change of 0.92 eV, against a bar of 0.35 and 1.76 for predicting no change", "least_change_taken_as_resolved": "0.95 eV"}, "conduction offset": {"bar": "missed, with a mean error in a change of 0.70 eV, against a bar of 0.35 and 1.42 for predicting no change", "least_change_taken_as_resolved": "0.95 eV"}}}, "warnings": ["Only those faces of Bi₂Al₄O₉ that have small cells were tried, so it may have one of lower energy.", "Nothing tests how far the two crystals would react in time, or whether this interface could be grown. Other faces, endings or oxygen contents can give very different values."], "substrate": {"formula": "Bi2Al4O9", "space_group": "Pbam", "lattice_lengths_A": [7.695, 8.102, 5.677], "face": "(010)", "cells_in_the_ending": 1, "outer_planes_before_relaxing": "Bi, O₂ at 0.3 Å, Al at 1.4 Å, O₂ at 2.1 Å", "on_the_relaxed_bare_face": "each element's outermost atom lies at a depth of 0.0 Å for Bi, 0.3 Å for O and 1.5 Å for Al", "hse06_gap_eV": 3.86, "r2scan_rvv10_gap_without_spin_orbit_coupling_eV": 3.17, "spin_orbit_coupling_included": true, "bare_ionisation_energy_eV": 6.43, "bare_electron_affinity_eV": 2.57}, "film": {"formula": "Sb2Se3", "space_group": "Pnma", "lattice_lengths_A": [11.993, 3.991, 11.636], "face": "(100)", "cells_in_the_ending": 1, "outer_planes_before_relaxing": "Se, SbSe at 0.9 Å, SbSe at 2.0 Å, SbSe at 3.0 Å", "on_the_relaxed_bare_face": "each element's outermost atom lies at a depth of 0.0 Å for Se and 0.9 Å for Sb", "note": "The lattice lengths are the unstrained crystal's, and the bare levels the strained film's.", "hse06_gap_eV": 1.34, "r2scan_rvv10_gap_without_spin_orbit_coupling_eV": 1.12, "spin_orbit_coupling_included": true, "bare_ionisation_energy_eV": 5.44, "bare_electron_affinity_eV": 4.1}, "fit": "2 cells of Sb₂Se₃(100) on 2 of Bi₂Al₄O₉(010), with [010] along [100], in 87.4 Å² and 230 atoms; the film is strained by −2.4% and −3.6% in the plane and +3.5% along its normal", "values": {"valence_offset_eV": 1.27, "conduction_offset_eV": -1.25, "work_of_separation_J_per_m2": 0.18, "shortest_distance_across_A": 3.14, "interface_dipole_eV": 0.28, "alignment": "straddling (type I), with the lower conduction edge in Sb₂Se₃ and the higher valence edge in Sb₂Se₃"}, "standard_errors": {}, "definitions": {"valence_offset_eV": "The film's valence edge less the substrate's.", "conduction_offset_eV": "The film's conduction edge less the substrate's.", "work_of_separation_J_per_m2": "The energy to part the interface into two relaxed slabs, with the film still strained.", "shortest_distance_across_A": "The shortest distance between an atom of the substrate and one of the film.", "interface_dipole_eV": "How far joining raises the film's levels against the substrate's, from where a common vacuum level puts them."}, "search": ["the learned potential PET-MAD, with D3's dispersion, relaxed 32 placings, and has a work of separation of 0.17 J/m² for this one", "Bi₂Al₄O₉ ends, before relaxing and in one cell of its face, in Bi, O₂ at 0.3 Å, Al at 1.4 Å, O₂ at 2.1 Å", "Sb₂Se₃ ends, before relaxing and in one cell of its face, in Se, SbSe at 0.9 Å, SbSe at 2.0 Å, SbSe at 3.0 Å"], "other_endings": [], "bonding": "shortest distance across 3.14 Å (Sb–O, the film's atom first); contacts within 1.17 times their covalent radii and 0.7 Å of both atoms' shortest: none", "structure": {"cell_A": [[0.0, 7.695, 0.0], [-11.353, 0.0, 0.0], [0.0, 0.0, 61.44]], "symbols": "Bi O O Al O O Al Al O O O Al Bi O O O O Bi Al O O Al Al O O O Al Bi O O O O Bi Al O O Al Al O O O Al Bi O O O O Bi Al O O Al Al O O O Al Bi O O O O Bi Al O O Al Al O O O Al O O Bi Bi O O Al O O Al Al O O O Al Bi O O O O Bi Al O O Al Al O O O Al Bi O O O O Bi Al O O Al Al O O O Al Bi O O O O Bi Al O O Al Al O O O Al Bi O O O O Bi Al O O Al Al O O O Al O O Bi Se Sb Se Se Sb Sb Se Se Sb Se Se Sb Se Se Sb Sb Se Se Sb Se Se Sb Se Se Sb Sb Se Se Sb Se Se Sb Se Se Sb Sb Se Se Sb Se Se Sb Se Se Sb Sb Se Se Sb Se Se Sb Se Se Sb Sb Se Se Sb Se Se Sb Se Se Sb Sb Se Se Sb Se Se Sb Se Se Sb Sb Se Se Sb Se", "substrate_atoms": 150, "positions_from_the_learned_potential_A": [[-5.78, 1.95, 6.92], [-4.01, 2.85, 7.17], [-1.24, 3.17, 8.1], [-2.86, 2.62, 8.46], [-2.79, 0.83, 8.74], [-5.61, 0.73, 8.68], [-1.41, 7.64, 9.62], [-4.19, 7.62, 9.61], [-3.33, 3.44, 9.93], [-5.65, 6.53, 10.07], [-2.81, 6.43, 9.99], [-2.91, 4.88, 10.83], [-5.55, 2.69, 10.81], [-4.23, 0.92, 11.16], [-1.41, 0.93, 11.16], [-1.45, 4.78, 11.85], [-4.29, 4.86, 11.94], [-5.74, 6.42, 12.21], [-2.81, 1.15, 12.24], [-2.85, 2.78, 12.87], [-5.68, 2.75, 13.0], [-4.2, 3.85, 13.55], [-1.48, 3.85, 13.55], [-2.84, 0.0, 13.55], [-5.68, 4.95, 14.11], [-2.84, 4.91, 14.26], [-2.84, 6.55, 14.87], [-5.68, 1.28, 14.89], [-4.26, 2.87, 15.22], [-1.42, 2.87, 15.22], [-1.42, 6.72, 15.93], [-4.26, 6.72, 15.93], [-5.68, 5.13, 16.27], [-2.84, 2.7, 16.29], [-2.84, 1.06, 16.9], [-5.68, 1.1, 17.05], [-1.48, 0.0, 17.6], [-4.2, 0.0, 17.6], [-2.84, 3.85, 17.6], [-5.68, 6.59, 18.16], [-2.84, 6.64, 18.31], [-2.84, 4.99, 18.92], [-5.68, 2.56, 18.94], [-4.26, 0.97, 19.27], [-1.42, 0.97, 19.27], [-1.42, 4.82, 19.99], [-4.26, 4.82, 19.99], [-5.68, 6.41, 20.32], [-2.84, 1.14, 20.34], [-2.84, 2.79, 20.95], [-5.68, 2.75, 21.1], [-4.2, 3.85, 21.66], [-1.48, 3.85, 21.66], [-2.84, 0.0, 21.66], [-5.66, 4.94, 22.25], [-2.84, 4.91, 22.34], [-2.81, 6.54, 22.97], [-5.72, 1.28, 23.01], [-4.28, 2.85, 23.28], [-1.45, 2.91, 23.36], [-1.41, 6.75, 24.05], [-4.22, 6.76, 24.06], [-5.54, 5.0, 24.42], [-2.9, 2.82, 24.41], [-2.81, 1.24, 25.23], [-5.65, 1.15, 25.15], [-1.41, 0.02, 25.59], [-4.18, 0.06, 25.61], [-3.3, 4.23, 25.36], [-5.62, 6.94, 26.51], [-2.8, 6.85, 26.49], [-2.87, 5.07, 26.85], [-1.29, 4.53, 27.34], [-4.08, 4.84, 28.11], [-5.87, 5.79, 28.28], [-0.1, 1.95, 6.92], [-9.68, 2.85, 7.17], [-6.92, 3.17, 8.1], [-8.54, 2.62, 8.46], [-8.47, 0.83, 8.74], [-11.28, 0.73, 8.68], [-7.09, 7.64, 9.62], [-9.86, 7.62, 9.61], [-9.0, 3.44, 9.93], [-11.33, 6.53, 10.07], [-8.49, 6.43, 9.99], [-8.59, 4.88, 10.83], [-11.23, 2.69, 10.81], [-9.91, 0.92, 11.16], [-7.08, 0.93, 11.16], [-7.12, 4.78, 11.85], [-9.97, 4.86, 11.94], [-0.06, 6.42, 12.21], [-8.49, 1.15, 12.24], [-8.52, 2.78, 12.87], [0.0, 2.75, 13.0], [-9.88, 3.85, 13.55], [-7.15, 3.85, 13.55], [-8.51, 0.0, 13.55], [0.0, 4.95, 14.11], [-8.51, 4.91, 14.26], [-8.51, 6.55, 14.87], [0.0, 1.28, 14.89], [-9.93, 2.87, 15.22], [-7.1, 2.87, 15.22], [-7.1, 6.72, 15.93], [-9.93, 6.72, 15.93], [0.0, 5.13, 16.27], [-8.51, 2.7, 16.29], [-8.51, 1.06, 16.9], [0.0, 1.1, 17.05], [-7.15, 0.0, 17.6], [-9.88, 0.0, 17.6], [-8.51, 3.85, 17.6], [0.0, 6.59, 18.16], [-8.51, 6.64, 18.31], [-8.51, 4.99, 18.92], [0.0, 2.56, 18.94], [-9.93, 0.97, 19.27], [-7.1, 0.97, 19.27], [-7.1, 4.82, 19.99], [-9.93, 4.82, 19.99], [0.0, 6.41, 20.32], [-8.51, 1.14, 20.34], [-8.51, 2.79, 20.95], [0.0, 2.75, 21.1], [-9.88, 3.85, 21.66], [-7.15, 3.85, 21.66], [-8.51, 0.0, 21.66], [-11.33, 4.94, 22.25], [-8.52, 4.91, 22.34], [-8.48, 6.54, 22.97], [-0.07, 1.28, 23.01], [-9.96, 2.82, 23.25], [-7.12, 2.9, 23.35], [-7.08, 6.75, 24.05], [-9.9, 6.77, 24.03], [-11.23, 5.02, 24.42], [-8.58, 2.8, 24.37], [-8.49, 1.25, 25.22], [-11.33, 1.15, 25.15], [-7.09, 0.05, 25.58], [-9.87, 0.06, 25.59], [-8.99, 4.25, 25.25], [-11.28, 6.87, 26.44], [-8.47, 6.85, 26.47], [-8.54, 5.06, 26.74], [-6.91, 4.51, 27.1], [-9.67, 4.77, 28.01], [-0.03, 5.8, 28.32], [-8.26, 0.63, 54.52], [-9.95, 2.55, 53.57], [-5.16, 2.55, 53.66], [-0.66, 0.62, 52.34], [-6.46, 0.63, 52.39], [-2.81, 2.55, 51.36], [-8.92, 2.55, 51.19], [-4.32, 0.62, 50.23], [-10.85, 0.63, 50.01], [-1.34, 2.55, 49.15], [-7.01, 0.63, 48.16], [-5.21, 2.56, 47.34], [-9.92, 2.56, 47.17], [-3.26, 0.62, 46.16], [-8.54, 0.64, 45.94], [-1.01, 2.56, 45.17], [-6.28, 2.56, 44.95], [-10.96, 0.63, 43.95], [-4.33, 0.63, 43.77], [-2.53, 2.57, 42.95], [-8.21, 0.64, 41.95], [-10.01, 2.55, 41.14], [-5.29, 2.56, 40.96], [-0.61, 0.64, 39.95], [-6.68, 0.64, 39.72], [-2.85, 2.56, 38.97], [-8.95, 2.55, 38.74], [-4.25, 0.63, 37.74], [-10.88, 0.64, 37.56], [-1.34, 2.55, 36.74], [-6.96, 0.62, 35.77], [-5.13, 2.56, 34.9], [-9.97, 2.53, 34.71], [-3.23, 0.62, 33.75], [-8.44, 0.62, 33.56], [-0.85, 2.52, 32.55], [-6.3, 2.55, 32.57], [-10.84, 0.6, 31.33], [-4.33, 0.64, 31.42], [-2.53, 2.51, 30.37], [-8.26, 4.47, 54.52], [-9.95, 6.4, 53.57], [-5.16, 6.4, 53.66], [-0.66, 4.47, 52.34], [-6.46, 4.48, 52.39], [-2.81, 6.4, 51.36], [-8.92, 6.4, 51.19], [-4.32, 4.47, 50.23], [-10.85, 4.47, 50.01], [-1.34, 6.4, 49.15], [-7.01, 4.47, 48.16], [-5.21, 6.41, 47.34], [-9.92, 6.41, 47.17], [-3.26, 4.47, 46.16], [-8.54, 4.48, 45.94], [-1.01, 6.41, 45.17], [-6.28, 6.41, 44.95], [-10.96, 4.48, 43.95], [-4.33, 4.48, 43.77], [-2.53, 6.42, 42.95], [-8.21, 4.49, 41.95], [-10.01, 6.4, 41.14], [-5.29, 6.41, 40.96], [-0.61, 4.49, 39.95], [-6.68, 4.49, 39.72], [-2.85, 6.4, 38.97], [-8.95, 6.4, 38.74], [-4.25, 4.48, 37.74], [-10.88, 4.49, 37.56], [-1.34, 6.4, 36.74], [-6.98, 4.46, 35.79], [-5.15, 6.37, 34.9], [-9.94, 6.4, 34.72], [-3.24, 4.45, 33.66], [-8.49, 4.46, 33.59], [-0.81, 6.39, 32.63], [-6.3, 6.38, 32.57], [-10.83, 4.46, 31.39], [-4.19, 4.43, 31.21], [-2.57, 6.43, 30.5]], "relaxed_positions_A": [[-5.78, 1.95, 6.92], [-4.01, 2.85, 7.17], [-1.24, 3.17, 8.1], [-2.86, 2.62, 8.46], [-2.79, 0.83, 8.74], [-5.61, 0.73, 8.68], [-1.41, 7.64, 9.62], [-4.19, 7.62, 9.61], [-3.33, 3.44, 9.93], [-5.65, 6.53, 10.07], [-2.81, 6.43, 9.99], [-2.91, 4.88, 10.83], [-5.55, 2.69, 10.81], [-4.23, 0.92, 11.16], [-1.41, 0.93, 11.16], [-1.45, 4.78, 11.85], [-4.29, 4.86, 11.94], [-5.74, 6.42, 12.21], [-2.81, 1.15, 12.24], [-2.85, 2.78, 12.87], [-5.68, 2.75, 13.0], [-4.2, 3.85, 13.55], [-1.48, 3.85, 13.55], [-2.84, 0.0, 13.55], [-5.68, 4.95, 14.11], [-2.84, 4.91, 14.26], [-2.84, 6.55, 14.87], [-5.68, 1.28, 14.89], [-4.26, 2.87, 15.22], [-1.42, 2.87, 15.22], [-1.42, 6.72, 15.93], [-4.26, 6.72, 15.93], [-5.68, 5.13, 16.27], [-2.84, 2.7, 16.29], [-2.84, 1.06, 16.9], [-5.68, 1.1, 17.05], [-1.48, 0.0, 17.6], [-4.2, 0.0, 17.6], [-2.84, 3.85, 17.6], [-5.68, 6.59, 18.16], [-2.84, 6.64, 18.31], [-2.84, 4.99, 18.92], [-5.68, 2.56, 18.94], [-4.26, 0.97, 19.27], [-1.42, 0.97, 19.27], [-1.42, 4.82, 19.99], [-4.26, 4.82, 19.99], [-5.68, 6.41, 20.32], [-2.84, 1.14, 20.34], [-2.84, 2.79, 20.95], [-5.68, 2.75, 21.1], [-4.2, 3.85, 21.66], [-1.48, 3.85, 21.66], [-2.84, 0.0, 21.66], [-5.66, 4.94, 22.25], [-2.84, 4.91, 22.35], [-2.81, 6.54, 22.97], [-5.72, 1.29, 23.01], [-4.28, 2.85, 23.29], [-1.45, 2.91, 23.36], [-1.41, 6.76, 24.05], [-4.22, 6.76, 24.06], [-5.54, 5.01, 24.41], [-2.9, 2.82, 24.41], [-2.81, 1.25, 25.23], [-5.65, 1.16, 25.16], [-1.41, 0.03, 25.6], [-4.18, 0.07, 25.61], [-3.28, 4.24, 25.37], [-5.62, 6.94, 26.52], [-2.8, 6.86, 26.5], [-2.86, 5.07, 26.86], [-1.28, 4.54, 27.36], [-4.09, 4.83, 28.1], [-5.86, 5.79, 28.28], [-0.1, 1.95, 6.92], [-9.68, 2.85, 7.17], [-6.92, 3.17, 8.1], [-8.54, 2.62, 8.46], [-8.47, 0.83, 8.74], [-11.28, 0.73, 8.68], [-7.09, 7.64, 9.62], [-9.86, 7.62, 9.61], [-9.0, 3.44, 9.93], [-11.33, 6.53, 10.07], [-8.49, 6.43, 9.99], [-8.59, 4.88, 10.83], [-11.23, 2.69, 10.81], [-9.91, 0.92, 11.16], [-7.08, 0.93, 11.16], [-7.12, 4.78, 11.85], [-9.97, 4.86, 11.94], [-0.06, 6.42, 12.21], [-8.49, 1.15, 12.24], [-8.52, 2.78, 12.87], [0.0, 2.75, 13.0], [-9.88, 3.85, 13.55], [-7.15, 3.85, 13.55], [-8.51, 0.0, 13.55], [0.0, 4.95, 14.11], [-8.51, 4.91, 14.26], [-8.51, 6.55, 14.87], [0.0, 1.28, 14.89], [-9.93, 2.87, 15.22], [-7.1, 2.87, 15.22], [-7.1, 6.72, 15.93], [-9.93, 6.72, 15.93], [0.0, 5.13, 16.27], [-8.51, 2.7, 16.29], [-8.51, 1.06, 16.9], [0.0, 1.1, 17.05], [-7.15, 0.0, 17.6], [-9.88, 0.0, 17.6], [-8.51, 3.85, 17.6], [0.0, 6.59, 18.16], [-8.51, 6.64, 18.31], [-8.51, 4.99, 18.92], [0.0, 2.56, 18.94], [-9.93, 0.97, 19.27], [-7.1, 0.97, 19.27], [-7.1, 4.82, 19.99], [-9.93, 4.82, 19.99], [0.0, 6.41, 20.32], [-8.51, 1.14, 20.34], [-8.51, 2.79, 20.95], [0.0, 2.75, 21.1], [-9.88, 3.85, 21.66], [-7.15, 3.85, 21.66], [-8.51, 0.0, 21.66], [-11.33, 4.94, 22.26], [-8.51, 4.91, 22.34], [-8.48, 6.54, 22.97], [-0.07, 1.28, 23.01], [-9.96, 2.82, 23.26], [-7.11, 2.9, 23.36], [-7.08, 6.75, 24.06], [-9.9, 6.77, 24.03], [-11.23, 5.03, 24.42], [-8.58, 2.81, 24.37], [-8.49, 1.25, 25.22], [-11.33, 1.16, 25.16], [-7.1, 0.05, 25.59], [-9.87, 0.06, 25.59], [-8.98, 4.26, 25.26], [-11.28, 6.86, 26.43], [-8.47, 6.86, 26.47], [-8.54, 5.06, 26.74], [-6.91, 4.52, 27.12], [-9.67, 4.77, 28.02], [-0.02, 5.81, 28.33], [-8.27, 0.62, 54.48], [-9.96, 2.55, 53.54], [-5.17, 2.55, 53.62], [-0.67, 0.62, 52.3], [-6.48, 0.63, 52.36], [-2.82, 2.55, 51.33], [-8.94, 2.54, 51.16], [-4.34, 0.62, 50.2], [-10.86, 0.62, 49.98], [-1.35, 2.55, 49.11], [-7.03, 0.62, 48.13], [-5.22, 2.55, 47.31], [-9.94, 2.55, 47.14], [-3.27, 0.62, 46.13], [-8.55, 0.63, 45.91], [-1.02, 2.56, 45.14], [-6.29, 2.56, 44.92], [-10.98, 0.63, 43.92], [-4.35, 0.63, 43.74], [-2.54, 2.57, 42.91], [-8.22, 0.64, 41.92], [-10.03, 2.55, 41.11], [-5.31, 2.56, 40.92], [-0.62, 0.63, 39.92], [-6.69, 0.63, 39.69], [-2.86, 2.55, 38.93], [-8.96, 2.55, 38.71], [-4.26, 0.63, 37.71], [-10.9, 0.64, 37.53], [-1.35, 2.55, 36.71], [-6.98, 0.62, 35.76], [-5.14, 2.56, 34.91], [-9.98, 2.53, 34.71], [-3.25, 0.63, 33.74], [-8.45, 0.62, 33.55], [-0.83, 2.51, 32.55], [-6.29, 2.56, 32.58], [-10.83, 0.6, 31.31], [-4.33, 0.65, 31.4], [-2.51, 2.51, 30.38], [-8.27, 4.47, 54.48], [-9.96, 6.4, 53.54], [-5.17, 6.39, 53.62], [-0.67, 4.47, 52.3], [-6.48, 4.47, 52.36], [-2.82, 6.39, 51.33], [-8.94, 6.39, 51.16], [-4.34, 4.47, 50.2], [-10.86, 4.47, 49.98], [-1.35, 6.39, 49.11], [-7.03, 4.47, 48.13], [-5.22, 6.4, 47.31], [-9.94, 6.4, 47.14], [-3.27, 4.47, 46.13], [-8.55, 4.48, 45.91], [-1.02, 6.41, 45.14], [-6.29, 6.41, 44.92], [-10.98, 4.48, 43.92], [-4.35, 4.48, 43.74], [-2.54, 6.42, 42.91], [-8.22, 4.49, 41.92], [-10.03, 6.4, 41.11], [-5.31, 6.41, 40.92], [-0.62, 4.48, 39.92], [-6.69, 4.48, 39.69], [-2.86, 6.4, 38.93], [-8.96, 6.39, 38.71], [-4.26, 4.48, 37.71], [-10.9, 4.49, 37.53], [-1.35, 6.39, 36.71], [-7.01, 4.47, 35.78], [-5.17, 6.37, 34.89], [-9.95, 6.4, 34.72], [-3.23, 4.45, 33.65], [-8.5, 4.46, 33.6], [-0.79, 6.4, 32.62], [-6.3, 6.38, 32.55], [-10.83, 4.46, 31.36], [-4.16, 4.44, 31.22], [-2.56, 6.45, 30.49]], "largest_force_eV_per_A": 0.032}, "run_times": ["structure search with the learned potential PET-MAD and D3 (230 atoms): 821 s on 16 vCPUs (Intel Xeon).", "r²SCAN+rVV10 potentials and edges of a bulk crystal in our DFT code, 2 runs (20 to 30 atoms): 7 to 27 s each on 16 vCPUs (AMD EPYC).", "HSE06 band edges of a bulk crystal in our DFT code (30 atoms): 16 s on 60 vCPUs (AMD EPYC).", "HSE06 band edges of a bulk crystal in our DFT code (20 atoms): 43 s on 16 vCPUs (AMD EPYC).", "r²SCAN+rVV10 relaxation of a slab in our DFT code, 3 runs (80 to 230 atoms): 76 to 730 s each on 16 vCPUs (AMD EPYC, Intel Xeon).", "r²SCAN+rVV10 single point of a slab in our DFT code, 3 runs (80 to 230 atoms): 67 to 1,159 s each on 16 vCPUs (AMD EPYC, Intel Xeon)."]}